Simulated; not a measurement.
{"formula": "Ra4ScWReO12", "space_group": "R3m", "property": "orbital make-up of the electronic states", "method": {"name": "r²SCAN, with Löwdin's projections of the states", "program": "our DFT code", "known_error": "In our tests on 61 crystals, our DFT code and VASP agreed within 0.05 eV on a centre and 1 point on a share nine times in ten, but another choice of orbitals often changes a share by 10 to 60% of itself, and typically moves a centre by 0.1 eV, or by 0.3 for an early metal's d and 0.7 for a metal's p."}, "notes": ["Our DFT code projects the states on free atoms' orbitals, made orthogonal by Löwdin's method, and our own script averages over energy, so counts and shares are approximate.", "A shell's centre is the mean energy of the middle 80% of its filled states, over all its element's atoms, and its marks are the means around their 10% and 90% points. Its count includes its share of the bonds, so a formally empty shell has one too.", "What a shell has below the lowest energy that is counted, as in the 2s bands of N, O and F, is left out, so its count can be short.", "Energies are from the valence-band top, and states are counted down to −12 eV. A shell may have gaps between its marks, so its centre is a mean and needn't be a level. Weight in a distant band can pull a mark far out, and the centre too.", "The shares of the highest filled and the lowest empty state are means over any states that are degenerate with them. Those within 0.3 eV can differ, since a flatter band nearby can outweigh that state.", "The rest of the states lies in shells that aren't named, such as most elements' outer s, or in no orbital, as between the atoms. Most metals' empty p shells aren't projected on, so their neighbours' counts and shares take in part of that weight.", "The empty d shell of Ra is projected on for the shares, and not for the counts.", "The d shells of Ra and Sc are wide enough to take in part of the neighbours' states, so their weight in the filled states can be too high.", "These states are calculated without spin–orbit coupling, which would split Re 5d and W 5d.", "The remaining notes are on the crystal's structure and ground state.", "Nearly all the compounds of Ra from which the hull is built are copies of like elements' compounds, so a missing competing phase is likelier than usual.", "The gap in r²SCAN is typically 20 to 30% too narrow, by our tests.", "With spin–orbit coupling a gap in r²SCAN is usually too narrow, so it needn't be nearer the real one than the gap without."], "values": {"filled_shells": {"Sc 3d": {"electrons_per_atom": 1.2, "centre_eV": -2.17, "lower_mark_eV": -5.4, "upper_mark_eV": -0.8}, "W 5d": {"electrons_per_atom": 3.1, "centre_eV": -3.69, "lower_mark_eV": -4.9, "upper_mark_eV": -3.1}, "Re 5d": {"electrons_per_atom": 3.8, "centre_eV": -4.85, "lower_mark_eV": -5.8, "upper_mark_eV": -4.1}, "O 2p": {"electrons_per_atom": 5.0, "centre_eV": -1.99, "lower_mark_eV": -4.7, "upper_mark_eV": -0.4}}, "shares_within_0.3_eV_of_the_valence_band_top_percent": {"O 2p": 95, "Ra 6d": 2, "the rest": 2}, "shares_within_0.3_eV_of_the_conduction_band_bottom_percent": {"Re 5d": 52, "O 2p": 35, "Ra 6d": 6, "Sc 3d": 3, "W 5d": 1, "the rest": 4}, "shares_of_the_highest_filled_state_percent": {"O 2p": 95, "Ra 6d": 2, "the rest": 3}, "shares_of_the_lowest_empty_state_percent": {"Re 5d": 53, "O 2p": 31, "Ra 6d": 6, "Sc 3d": 3, "W 5d": 1, "the rest": 5}}, "structure": {"cell": {"a": 5.858, "c": 28.499}, "sites": [["Ra", "3a", 0, 0, 0], ["Ra", "3a", 0, 0, 0.1566], ["Ra", "3a", 0, 0, 0.4209], ["Ra", "3a", 0, 0, 0.582], ["Sc", "3a", 0, 0, 0.2927], ["W", "3a", 0, 0, 0.7105], ["Re", "3a", 0, 0, 0.8716], ["O", "9b", 0.1557, 0.8443, 0.7431], ["O", "9b", 0.1557, 0.8443, 0.913], ["O", "9b", 0.1728, 0.8272, 0.3322], ["O", "9b", 0.1813, 0.8187, 0.5046]], "relaxed_in": "r²SCAN", "starting_structure": "a guess, made by putting other elements into another crystal's structure, with its cell estimated from like compounds, by learned potentials and a fit to DFT's volumes"}, "ground_state": {"method": "r²SCAN", "program": "our DFT code", "energy_above_hull_meV_per_atom": 0, "magnetic_order": "none"}, "run_times": {"this_property": ["Our DFT code, r²SCAN single point with density of states, 2 runs (19 atoms, 5×5×5 k-mesh, 11×11×11 k-mesh for the density of states): 2.0 to 2.1 min each on 16 vCPUs (Intel Xeon).", "Of these, the runs added for the analysis of the shells (methods run: r²SCAN) used 32 vCPU-minutes.", "Of these, the runs added for the analysis of the band edges (methods run: r²SCAN) used 34 vCPU-minutes.", "A calculation may also rest on runs that weren't added for it."]}}